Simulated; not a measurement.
{"formula": "Sc2Ni3Pt3", "space_group": "Pmmm", "property": "Bader charges", "method": {"name": "r²SCAN, with Bader's analysis of the density", "program": "our DFT code", "known_error": "In our tests on over 100 crystals, our DFT code's and VASP's mean charges of an element differed by 0.01 e in the median, and by about 0.3 e at most, in perchlorates, where our DFT code's match a calculation with all the electrons."}, "notes": ["Sites are numbered by element in the order of the structure's list, and are given only where an element's atoms differ by 0.05 e or more.", "A Bader charge is not an oxidation state: in a salt it's usually smaller, and in an alloy it also counts how the atoms share the space.", "Our own script averages the atoms' charges, and gives any maximum of the density on a bond between two like atoms of a non-metal or metalloid to those atoms.", "Electrons between the atoms, as in an electride, count as an atom's unless the density has a maximum there.", "The values leave out spin–orbit coupling.", "The remaining notes are on the crystal's structure and ground state.", "r²SCAN can give a metal moments that are too large, or that the real one lacks, and can choose the wrong order."], "caution": "The crystal's structure or ground state is in some doubt; see the notes after the results.", "values": {"mean_charges_e": {"Sc": 1.63, "Ni": -0.12, "Pt": -0.97}, "charges_of_unlike_sites_e": {"Ni1": -0.21, "Ni2": -0.17, "Ni3": 0.03, "Pt1": -0.87, "Pt2": -1.02}, "mean_basin_volumes_Å3": {"Sc": 9.2, "Ni": 12.5, "Pt": 19.2}}, "structure": {"cell": {"a": 3.802, "b": 3.875, "c": 7.709}, "sites": [["Sc", "2q", 0, 0, 0.2445], ["Ni", "1b", 0.5, 0, 0], ["Ni", "1e", 0, 0.5, 0], ["Ni", "1g", 0, 0.5, 0.5], ["Pt", "1d", 0.5, 0, 0.5], ["Pt", "2t", 0.5, 0.5, 0.2389]], "relaxed_in": "r²SCAN", "starting_structure": "a guess, made by putting other elements into another crystal's structure, and relaxing or resizing it with learned potentials"}, "ground_state": {"method": "r²SCAN", "program": "our DFT code", "energy_above_hull_meV_per_atom": 2, "magnetic_order": "ferromagnetic"}, "notes_on_the_results": {"notes": ["The remaining notes are on the crystal's structure and ground state.", "Learned potentials relaxed some other structures of this formula and put them higher, and DFT didn't calculate them, so one may still be lower."]}, "run_times": {"this_property": ["Our DFT code, r²SCAN single point with Bader charges (8 atoms, 800 k-points, spin-polarised): 49 s on 16 vCPUs (AMD EPYC)."]}}